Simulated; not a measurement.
{"material": "Fm-3m ErAs(100) on Fm-3m Li₂Te(111)", "family": "metals on semiconductors and insulators", "design": {"substrate": "Li2Te", "film": "ErAs", "fit": 1}, "method": "One abrupt interface between two stoichiometric slabs in vacuum, at 0 K, with the film strained to the substrate. Indices are on the axes of each space group's standard setting. Each crystal was relaxed beforehand in r²SCAN+rVV10 in VASP. The learned potential PET-MAD ranked its faces and endings, and with D3 chose the arrangement, and but for magnetic metals and some other magnets set the film's thinning and inner displacements and each slab's far face, which DFT holds as they are. r²SCAN+rVV10 in our DFT code (PAW, 480 eV, dipole correction) relaxed up to 6 Å on each side of the interface, and the same atoms of each slab alone, for up to three pairs of endings. The values are those of the pair with the highest work of separation less the cost of its two cuts, which is the potential's less what the bare slabs gain in DFT. Band edges are those of the unstrained bulk crystals in HSE06, plus any spin–orbit shift from r²SCAN in VASP, lined up by the atoms' potentials in each slab's middle, and followed to the interface along any field there.", "check_against_measurements": {"summary": "The barriers were compared with published measurements on 249 pairs, whatever face was measured and with a pair's two barriers related by its measured gap, and were 0.45 eV off for electrons and 0.53 for holes (root mean square), with the largest misses on wide gaps. Their differences between two substrates under one metal beat predicting none, though for electrons only narrowly without the gaps of over 5 eV, but those between two metals on one substrate didn't: they were 0.44 eV off against 0.38, though 70% of those measured at 0.2 eV or more had the right sign. The works were compared with those of 62 pairs, mostly from liquid drops on ceramics or glass and then raised by 28% (the median by which the solid metals' calculated surface energies exceed their liquids' measured surface tensions), and were 0.76 J/m² too high on average, most of all on nitrides, SiC and diamond, and their differences were worse than predicting none (1.04 against 0.54 J/m²). The dipole is unchecked. Where two metals' barriers were calculated to differ by 0.65 eV or more, the measured difference was typically a third of that, so a ranking of metals is the calculation's, and may not hold in real contacts. The 25 electron barriers that were calculated at 0.6 eV or less, with 1.5 eV or more for holes, were 0.5 eV too low on average. About a fifth of the library was added after this comparison: most of its magnets, ordered alloys and semimetals, every crystal of over 24 atoms, and those with Pr, Nd or a noble gas. Eleven electron barriers with those metals, seven of them Cr's, were then 0.77 eV off, or 0.43 without Cr on BN, which was 2.2 eV too low. Three more were stopped unfinished.", "properties": {"electron barrier": {"bar": "missed, with an error in a change of substrate of 0.63 eV, against a bar of 0.40 and 1.31 for predicting no change", "least_change_taken_as_resolved": "0.65 eV"}, "hole barrier": {"bar": "missed, with an error in a change of substrate of 0.80 eV, against a bar of 0.40 and 1.71 for predicting no change", "least_change_taken_as_resolved": "0.8 eV"}}, "failed": {"a barrier's change between two metals on one substrate": "an error of 0.44 eV, against a bar of 0.40 and 0.38 for predicting no change", "work of separation": "an error in a change of 1.04 J/m², against a bar of 0.45 and 0.54 for predicting no change"}}, "known_limit": "Against measurements of liquid metals on crystals with a gap, this method's works of separation did worse than predicting no change. They are those of ideal, clean faces, and can be many times the measured ones, above all on diamond, SiC and nitrides. Where our DFT code holds a lanthanide's 4f shell in the core, it uses pslibrary's PAW files with an added f projector. That projector was set by agreement with VASP, so a repeat in VASP isn't wholly independent. Our DFT code often warns that a k-mesh, which is shifted off Γ, lacks the crystal's symmetry. For 107 bulk crystals with that warning, the HSE06 gaps were within 0.1 eV of VASP's. Its effect on the slabs is untested.", "warnings": ["The 4f electrons of Er are held in the core, as for a trivalent atom, by pslibrary's PAW files with an added f projector that was set by agreement with VASP.", "Nothing tests how far the two crystals would react in time, or whether this interface could be grown. Other faces, endings or oxygen contents can give very different values."], "caution": "Some of these results are doubtful; see the notes after them.", "substrate": {"formula": "Li2Te", "space_group": "Fm-3m", "lattice_lengths_A": [6.484, 6.484, 6.484], "face": "(111)", "cells_in_the_ending": 1, "outer_planes_before_relaxing": "Li, Te at 0.9 Å, Li at 1.9 Å", "on_the_relaxed_bare_face": "each element's outermost atom lies at a depth of 0.0 Å for Li and 0.7 Å for Te", "hse06_gap_eV": 2.92, "r2scan_rvv10_gap_without_spin_orbit_coupling_eV": 2.86, "spin_orbit_coupling_included": true, "bare_ionisation_energy_eV": 4.6, "bare_electron_affinity_eV": 1.68}, "film": {"formula": "ErAs", "space_group": "Fm-3m", "lattice_lengths_A": [5.739, 5.739, 5.739], "face": "(100)", "cells_in_the_ending": 1, "outer_planes_before_relaxing": "ErAs, ErAs at 2.9 Å", "on_the_relaxed_bare_face": "each element's outermost atom lies at a depth of 0.0 Å for As and 0.2 Å for Er", "note": "The lattice lengths are the unstrained crystal's, and the bare levels the strained film's.", "bare_work_function_eV": 4.09}, "fit": "8 cells of ErAs(100) on 7 of Li₂Te(111), with [01-1] along [1-21], in 127.4 Å² and 185 atoms; the film is strained by −1.1% and −2.1% in the plane and +0.7% along its normal", "values": {"electron_barrier_eV": 1.69, "hole_barrier_eV": 1.23, "work_of_separation_J_per_m2": 0.67, "shortest_distance_across_A": 2.55, "interface_dipole_eV": 0.72}, "standard_errors": {}, "definitions": {"electron_barrier_eV": "The substrate's conduction edge less the Fermi level.", "hole_barrier_eV": "The Fermi level less the substrate's valence edge.", "work_of_separation_J_per_m2": "The energy to part the interface into two relaxed slabs, with the film still strained.", "shortest_distance_across_A": "The shortest distance between an atom of the substrate and one of the film.", "interface_dipole_eV": "How far joining raises the film's levels against the substrate's, from where a common vacuum level puts them."}, "search": ["the learned potential PET-MAD, with D3's dispersion, relaxed 32 placings, and has a work of separation of 0.71 J/m² for this one", "Li₂Te ends, before relaxing and in one cell of its face, in Li, Te at 0.9 Å, Li at 1.9 Å", "ErAs ends, before relaxing and in one cell of its face, in ErAs, ErAs at 2.9 Å", "the potential has no spin, and was given Y in place of Er"], "other_endings": [], "bonding": "shortest distance across 2.55 Å (As–Li, the film's atom first); contacts within 1.17 times their covalent radii and 0.7 Å of both atoms' shortest: As–Li 4.7 per nm² at 2.55–2.84 Å, Er–Li 4.7 per nm² at 3.23–3.43 Å, Er–Te 4.7 per nm² at 3.35–3.69 Å", "structure": {"cell_A": [[0.0, 7.941, 0.0], [-16.047, -3.971, 0.0], [0.0, 0.0, 44.8]], "symbols": "Li Te Li Li Te Li Li Te Li Li Te Li Li Te Li Li Te Li Li Te Li Li Te Li Li Te Li Li Te Li Li Te Li Li Te Li Li Te Li Li Te Li Li Te Li Li Te Li Li Te Li Li Te Li Li Te Li Li Te Li Li Te Li Li Te Li Li Te Li Li Te Li Li Te Li Li Te Li Li Te Li Li Te Li Li Te Li Li Te Li Li Te Li Li Te Li Li Te Li Li Te Li Li Te Li Er As Er As Er As Er As Er As Er As Er As Er As Er As Er As Er As Er As Er As Er As Er As Er As Er As Er As Er As Er As Er As Er As Er As Er As Er As Er As Er As Er As Er As Er As Er As Er As Er As Er As Er As Er As Er As Er As Er As Er As", "substrate_atoms": 105, "positions_from_the_learned_potential_A": [[-11.46, 1.33, 7.04], [-13.75, 2.65, 7.7], [-16.04, -3.97, 8.67], [-13.76, 2.65, 10.52], [0.0, 7.94, 11.45], [-11.46, 1.32, 12.39], [0.0, 7.94, 14.26], [-11.46, 1.32, 15.2], [-13.75, 2.65, 16.13], [-11.46, 1.32, 18.0], [-13.75, 2.65, 18.93], [-0.01, 7.94, 19.87], [-13.75, 2.72, 21.7], [-13.8, 0.04, 22.67], [-11.61, 1.45, 23.51], [-6.87, 1.33, 7.04], [-9.16, 2.65, 7.7], [-11.45, 3.98, 8.67], [-9.17, 2.65, 10.52], [-11.46, 3.97, 11.45], [-6.88, 1.32, 12.39], [-11.46, 3.97, 14.26], [-6.88, 1.32, 15.2], [-9.17, 2.65, 16.13], [-6.88, 1.32, 18.0], [-9.14, 2.64, 18.91], [-11.42, 3.97, 19.84], [-9.13, 2.69, 21.67], [-9.32, 0.04, 22.64], [-7.14, 1.46, 23.5], [-9.16, 5.3, 7.04], [-11.46, -1.32, 7.7], [-13.75, 0.0, 8.67], [-11.46, -1.32, 10.52], [-13.75, -0.0, 11.45], [-9.17, 5.29, 12.39], [-13.75, -0.0, 14.26], [-9.17, 5.29, 15.2], [-11.46, -1.32, 16.13], [-9.17, 5.29, 18.0], [-11.48, -1.32, 18.92], [-13.77, 0.0, 19.85], [-11.48, -1.31, 21.69], [-11.32, 4.0, 22.6], [-8.91, 5.43, 23.49], [-2.29, 1.33, 7.04], [-4.58, 2.65, 7.7], [-6.87, 3.98, 8.67], [-4.59, 2.65, 10.52], [-6.88, 3.97, 11.45], [-2.29, 1.32, 12.39], [-6.88, 3.97, 14.26], [-2.29, 1.32, 15.2], [-4.58, 2.65, 16.13], [-2.29, 1.32, 18.0], [-4.57, 2.65, 18.92], [-6.83, 3.97, 19.84], [-4.57, 2.67, 21.68], [-4.77, 0.04, 22.62], [-2.54, 1.45, 23.49], [-4.58, 5.3, 7.04], [-6.87, -1.32, 7.7], [-9.16, 0.0, 8.67], [-6.88, -1.32, 10.52], [-9.17, -0.0, 11.45], [-4.58, 5.29, 12.39], [-9.17, -0.0, 14.26], [-4.58, 5.29, 15.2], [-6.88, -1.32, 16.13], [-4.58, 5.29, 18.0], [-6.91, -1.33, 18.91], [-9.22, 0.0, 19.84], [-6.93, -1.28, 21.67], [-6.73, 4.01, 22.63], [-4.42, 5.42, 23.51], [-13.75, -2.64, 7.04], [-16.04, -1.32, 7.7], [-2.29, 3.98, 8.67], [-0.0, 2.65, 10.52], [-2.29, 3.97, 11.45], [-13.75, -2.65, 12.39], [-2.29, 3.97, 14.26], [-13.75, -2.65, 15.2], [-16.05, -1.32, 16.13], [-13.75, -2.65, 18.0], [-16.05, -1.32, 18.93], [-2.27, 3.97, 19.85], [-16.05, -1.33, 21.74], [-0.03, 0.04, 22.62], [-13.56, -2.53, 23.49], [-16.04, 1.33, 7.04], [-2.29, 6.62, 7.7], [-4.58, 0.0, 8.67], [-2.29, 6.62, 10.52], [-4.58, -0.0, 11.45], [-0.0, 5.29, 12.39], [-4.58, -0.0, 14.26], [0.0, 5.29, 15.2], [-2.29, 6.62, 16.13], [0.0, 5.29, 18.0], [-2.31, 6.62, 18.93], [-4.64, -0.01, 19.85], [-2.31, 6.69, 21.7], [-2.23, 4.01, 22.66], [-16.03, 1.44, 23.53], [-1.95, -0.3, 37.6], [-3.95, 1.69, 37.76], [-3.95, 1.69, 34.79], [-1.95, -0.3, 34.76], [-1.95, -0.3, 31.86], [-3.95, 1.68, 31.86], [-3.95, 1.69, 28.93], [-1.95, -0.3, 28.97], [-1.91, -0.3, 26.15], [-3.91, 1.69, 25.99], [-1.95, 3.67, 37.6], [-3.95, 5.66, 37.76], [-3.95, 5.66, 34.79], [-1.95, 3.67, 34.76], [-1.95, 3.67, 31.86], [-3.95, 5.65, 31.86], [-3.96, 5.64, 28.94], [-1.96, 3.68, 28.95], [-1.95, 3.68, 26.02], [-3.96, 5.65, 26.04], [-5.96, -0.3, 37.6], [-7.96, 1.69, 37.76], [-7.96, 1.69, 34.79], [-5.96, -0.3, 34.76], [-5.96, -0.3, 31.86], [-7.96, 1.68, 31.86], [-7.96, 1.68, 28.92], [-5.96, -0.3, 28.93], [-5.92, -0.3, 26.04], [-7.95, 1.68, 26.0], [-5.96, 3.67, 37.6], [-7.96, 5.66, 37.76], [-7.96, 5.66, 34.79], [-5.96, 3.67, 34.76], [-5.96, 3.67, 31.86], [-7.96, 5.65, 31.86], [-7.97, 5.66, 28.92], [-5.97, 3.67, 28.92], [-5.98, 3.67, 26.01], [-8.0, 5.66, 25.99], [-9.97, -0.3, 37.6], [-11.98, 1.69, 37.76], [-11.98, 1.69, 34.79], [-9.97, -0.3, 34.76], [-9.97, -0.3, 31.86], [-11.98, 1.68, 31.86], [-11.97, 1.67, 28.94], [-9.97, -0.3, 28.93], [-9.96, -0.3, 26.01], [-11.98, 1.68, 26.05], [-9.97, 3.67, 37.6], [-11.98, -2.28, 37.76], [-11.98, -2.28, 34.79], [-9.97, 3.67, 34.76], [-9.97, 3.67, 31.86], [-11.98, -2.29, 31.86], [-11.98, -2.27, 28.93], [-9.98, 3.67, 28.93], [-10.02, 3.67, 26.06], [-12.03, -2.28, 25.99], [-13.98, -0.3, 37.6], [-15.99, 1.69, 37.76], [-15.99, 1.69, 34.79], [-13.98, -0.3, 34.76], [-13.98, -0.3, 31.86], [-15.99, 1.68, 31.86], [-15.99, 1.67, 28.96], [-13.98, -0.3, 28.95], [-13.99, -0.29, 26.02], [-15.99, 1.68, 26.07], [-13.98, 3.67, 37.6], [-15.99, -2.28, 37.76], [-15.99, -2.28, 34.79], [-13.98, 3.67, 34.76], [-13.98, 3.67, 31.86], [-15.99, -2.29, 31.86], [-15.99, -2.27, 28.96], [-13.99, 3.67, 28.98], [-14.01, 3.67, 26.17], [-15.98, -2.26, 26.05]], "relaxed_positions_A": [[-11.46, 1.33, 7.04], [-13.75, 2.65, 7.7], [-16.04, -3.97, 8.67], [-13.76, 2.65, 10.52], [0.0, 7.94, 11.45], [-11.46, 1.32, 12.39], [0.0, 7.94, 14.26], [-11.46, 1.32, 15.2], [-13.75, 2.65, 16.13], [-11.46, 1.32, 18.0], [-13.74, 2.65, 18.95], [-0.01, 7.93, 19.89], [-13.75, 2.7, 21.74], [-13.8, 0.02, 22.73], [-11.6, 1.44, 23.55], [-6.87, 1.33, 7.04], [-9.16, 2.65, 7.7], [-11.45, 3.98, 8.67], [-9.17, 2.65, 10.52], [-11.46, 3.97, 11.45], [-6.88, 1.32, 12.39], [-11.46, 3.97, 14.26], [-6.88, 1.32, 15.2], [-9.17, 2.65, 16.13], [-6.88, 1.32, 18.0], [-9.14, 2.64, 18.93], [-11.41, 3.96, 19.87], [-9.12, 2.67, 21.7], [-9.32, 0.02, 22.7], [-7.13, 1.44, 23.53], [-9.16, 5.3, 7.04], [-11.46, -1.32, 7.7], [-13.75, 0.0, 8.67], [-11.46, -1.32, 10.52], [-13.75, 0.0, 11.45], [-9.17, 5.29, 12.39], [-13.75, 0.0, 14.26], [-9.17, 5.29, 15.2], [-11.46, -1.32, 16.13], [-9.17, 5.29, 18.0], [-11.48, -1.33, 18.93], [-13.77, 0.0, 19.88], [-11.49, -1.32, 21.72], [-11.3, 4.0, 22.66], [-8.91, 5.41, 23.53], [-2.29, 1.33, 7.04], [-4.58, 2.65, 7.7], [-6.87, 3.98, 8.67], [-4.59, 2.65, 10.52], [-6.88, 3.97, 11.45], [-2.29, 1.32, 12.39], [-6.88, 3.97, 14.26], [-2.29, 1.32, 15.2], [-4.58, 2.65, 16.13], [-2.29, 1.32, 18.0], [-4.56, 2.64, 18.93], [-6.83, 3.97, 19.87], [-4.56, 2.66, 21.71], [-4.77, 0.03, 22.67], [-2.53, 1.43, 23.54], [-4.58, 5.3, 7.04], [-6.87, -1.32, 7.7], [-9.16, 0.0, 8.67], [-6.88, -1.32, 10.52], [-9.17, 0.0, 11.45], [-4.58, 5.29, 12.39], [-9.17, 0.0, 14.26], [-4.58, 5.29, 15.2], [-6.88, -1.32, 16.13], [-4.58, 5.29, 18.0], [-6.91, -1.33, 18.93], [-9.22, -0.0, 19.87], [-6.93, -1.3, 21.7], [-6.71, 3.99, 22.7], [-4.42, 5.41, 23.54], [-13.75, -2.64, 7.04], [-16.04, -1.32, 7.7], [-2.29, 3.98, 8.67], [-0.0, 2.65, 10.52], [-2.29, 3.97, 11.45], [-13.75, -2.65, 12.39], [-2.29, 3.97, 14.26], [-13.75, -2.65, 15.2], [-16.05, -1.32, 16.13], [-13.75, -2.65, 18.0], [-16.05, -1.32, 18.94], [-2.27, 3.97, 19.88], [-16.04, -1.33, 21.76], [-0.02, 0.04, 22.67], [-13.56, -2.54, 23.54], [-16.04, 1.33, 7.04], [-2.29, 6.62, 7.7], [-4.58, 0.0, 8.67], [-2.29, 6.62, 10.52], [-4.58, 0.0, 11.45], [0.0, 5.29, 12.39], [-4.58, 0.0, 14.26], [0.0, 5.29, 15.2], [-2.29, 6.62, 16.13], [0.0, 5.29, 18.0], [-2.31, 6.62, 18.95], [-4.64, -0.01, 19.87], [-2.31, 6.67, 21.74], [-2.22, 3.99, 22.73], [-16.03, 1.44, 23.56], [-1.95, -0.28, 37.56], [-3.96, 1.7, 37.72], [-3.96, 1.7, 34.75], [-1.95, -0.29, 34.72], [-1.95, -0.29, 31.82], [-3.96, 1.7, 31.82], [-3.95, 1.71, 28.93], [-1.95, -0.29, 28.97], [-1.91, -0.29, 26.21], [-3.91, 1.7, 26.01], [-1.95, 3.69, 37.56], [-3.96, 5.67, 37.72], [-3.96, 5.67, 34.75], [-1.95, 3.68, 34.72], [-1.95, 3.68, 31.82], [-3.96, 5.67, 31.82], [-3.96, 5.66, 28.94], [-1.96, 3.69, 28.95], [-1.95, 3.69, 26.06], [-3.96, 5.67, 26.06], [-5.96, -0.28, 37.56], [-7.97, 1.7, 37.72], [-7.97, 1.7, 34.75], [-5.97, -0.29, 34.72], [-5.96, -0.29, 31.82], [-7.97, 1.7, 31.82], [-7.96, 1.7, 28.92], [-5.96, -0.29, 28.93], [-5.91, -0.29, 26.09], [-7.95, 1.7, 26.03], [-5.96, 3.69, 37.56], [-7.97, 5.67, 37.72], [-7.97, 5.67, 34.75], [-5.97, 3.68, 34.72], [-5.96, 3.68, 31.82], [-7.97, 5.67, 31.82], [-7.97, 5.67, 28.92], [-5.97, 3.68, 28.92], [-5.99, 3.69, 26.05], [-8.0, 5.67, 26.02], [-9.98, -0.28, 37.56], [-11.98, 1.7, 37.72], [-11.98, 1.7, 34.75], [-9.98, -0.29, 34.72], [-9.97, -0.29, 31.82], [-11.98, 1.7, 31.82], [-11.97, 1.68, 28.94], [-9.97, -0.29, 28.92], [-9.96, -0.28, 26.05], [-11.98, 1.7, 26.07], [-9.98, 3.69, 37.56], [-11.98, -2.27, 37.72], [-11.98, -2.27, 34.75], [-9.98, 3.68, 34.72], [-9.97, 3.68, 31.82], [-11.98, -2.27, 31.82], [-11.98, -2.26, 28.93], [-9.98, 3.68, 28.94], [-10.03, 3.68, 26.12], [-12.03, -2.27, 26.01], [-13.99, -0.28, 37.56], [-15.99, 1.7, 37.72], [-15.99, 1.7, 34.75], [-13.99, -0.29, 34.72], [-13.99, -0.29, 31.82], [-15.99, 1.7, 31.82], [-15.99, 1.68, 28.96], [-13.98, -0.28, 28.95], [-13.99, -0.28, 26.06], [-15.99, 1.69, 26.1], [-13.99, 3.69, 37.56], [-15.99, -2.27, 37.72], [-15.99, -2.27, 34.75], [-13.99, 3.68, 34.72], [-13.99, 3.68, 31.82], [-15.99, -2.27, 31.82], [-15.99, -2.25, 28.95], [-13.99, 3.68, 28.98], [-14.02, 3.68, 26.23], [-15.99, -2.25, 26.06]], "largest_force_eV_per_A": 0.015}, "notes_on_the_results": {"warnings": ["ErAs has few states at its Fermi level, which its faces, strain or doping can therefore move, and it's calculated without spin–orbit coupling."]}, "run_times": ["structure search with the learned potential PET-MAD and D3 (185 atoms): 128 s on 16 vCPUs (AMD EPYC).", "r²SCAN+rVV10 potentials and edges of a bulk crystal in our DFT code (3 atoms): 5 s on 16 vCPUs (AMD EPYC).", "HSE06 band edges of a bulk crystal in our DFT code (3 atoms): 6 s on 16 vCPUs (Intel Xeon).", "r²SCAN+rVV10 relaxation of a slab in our DFT code, 3 runs (80 to 185 atoms): 47 to 583 s each on 16 vCPUs (AMD EPYC).", "r²SCAN+rVV10 single point of a slab in our DFT code (185 atoms): 684 s on 60 vCPUs (AMD EPYC).", "r²SCAN+rVV10 single point of a slab in our DFT code, 2 runs (80 to 105 atoms): 131 to 222 s each on 16 vCPUs (AMD EPYC)."]}